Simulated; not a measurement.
{"title": "Ordered monolayers of R–C≡CH (R = dodecyl) on Si(110), with one H on each top Si atom", "method": "Plane-wave PAW DFT in VASP 6.6.1, at 0 K with no vibrations. rev-vdW-DF2 relaxed the structures, and r²SCAN+rVV10, optB88-vdW and BEEF-vdW are single points on those. The three vdW-DFs use VASP's recommended PAW datasets at 500 eV, and r²SCAN+rVV10 harder ones at 600 eV. The single points have real-space projectors, a dipole correction and on a metal a finer mesh of k-points than the relaxations. Smearing is Gaussian, of 0.15 eV on a metal and otherwise 0.03, and energies are extrapolated to none. At each density, rigid molecules with extended chains were packed from random starts, the learned potential PET-MAD-S with D3 relaxed and varied the best of those, and DFT relaxed the lowest few. The free molecule is the lowest of up to four conformers, with its chain extended.", "known_errors": "This kind of calculation missed our marks against measured monolayers, each of which was compared at its measured density, or else at the one with the lowest energy per molecule. For 33 layers the change of work function was off by 0.5 to 0.6 eV (69 to 87%, by the functional), mostly too negative, which is about as poor as guessing one value. Only 8 of those were measured from a clean face, and there rev-vdW-DF2 was off by 0.4 eV (56%). The tilts of 22 were off by 23° (109%), mostly too large. The thicknesses of 13 were off by 18%, and the densities of 18 by 19%, both mostly too small. The energies are unchecked. A second, harder search of 55 random layers found a packing over 0.1 eV lower for 3 of them, by up to 0.3 eV (16%). It moved their changes of work function, which depend strongly on the packing, by about 0.14 eV (12%) on average, and by up to 1.6 eV. Finer k-points moved 16 layers' energies by at most 0.02 eV (0.3% on average). The layer is a perfect crystal with at most three molecules in its cell, on a flat face. So small a cell can space the heads unevenly, which overstates a layer's crowding. A real layer has disordered chains, domains and pinholes, and may rebuild the face, as thiolates do on Cu, Ag and Au by binding adatoms. The search started from the stated form of the head, with acidic protons free to move, so another form may be lower. No barrier to forming the layer, or to its falling apart, was calculated. The energies leave out the entropy that a gas loses on binding, and any solvent, so they don't by themselves say which density forms. ", "face": {"name": "Si(110), with one H on each top Si atom", "made": "The slab was cut from the bulk crystal, with 5 atomic layers and an H-capped back. The lowest layer and its H are held. It keeps the lattice constants of r²SCAN+rVV10, and was relaxed again in each layer's own cell."}, "molecule": {"formula": "C₁₄H₂₆", "smiles": "C#CCCCCCCCCCCCC", "R": "dodecyl"}, "equation": "Si–H* + R–C≡CH → Si–CH=CHR*", "notation": "* marks what is on the face, and a negative energy is downhill from the clean face and the gas. A tilt is from the face's normal, and the thickness runs from the clean face's highest atom to each molecule's highest, both other than H, and is averaged over the cell's molecules. The change of work function is that of the vacuum level over the face, against that under the slab. It leaves out band bending.", "layers": [{"molecules_per_nm²": 4.79, "area_per_molecule_Å²": 20.9, "molecules_in_the_cell": 2, "k_points": "2×3", "energy_of_the_equation_per_molecule_eV": {"rev-vdW-DF2": -2.92, "r²SCAN+rVV10": -3.02, "optB88-vdW": -3.34, "BEEF-vdW": -2.49}, "energy_per_area_in_rev-vdW-DF2_eV_per_nm²": -14.0, "change_of_work_function_eV": {"rev-vdW-DF2": -1.05, "r²SCAN+rVV10": -1.09, "optB88-vdW": -1.04, "BEEF-vdW": -1.04}, "tilt_of_each_tail_degrees": [36, 35], "thickness_Å": 15.5, "gauche_bonds_within_the_cell's_tails": 0, "each_molecule's_bonds_to_the_face_Å": ["C–Si 1.89", "C–Si 1.88"], "packings_relaxed_with_the_potential": 80, "DFT's_other_packings_above_it_eV_per_molecule": [0.02, 0.07]}, {"molecules_per_nm²": 3.19, "area_per_molecule_Å²": 31.3, "molecules_in_the_cell": 2, "k_points": "2×3", "energy_of_the_equation_per_molecule_eV": {"rev-vdW-DF2": -2.98, "r²SCAN+rVV10": -3.05, "optB88-vdW": -3.36, "BEEF-vdW": -2.63}, "energy_per_area_in_rev-vdW-DF2_eV_per_nm²": -9.5, "change_of_work_function_eV": {"rev-vdW-DF2": -0.76, "r²SCAN+rVV10": -0.78, "optB88-vdW": -0.75, "BEEF-vdW": -0.75}, "tilt_of_each_tail_degrees": [57, 56], "thickness_Å": 11.2, "gauche_bonds_within_the_cell's_tails": 0, "each_molecule's_bonds_to_the_face_Å": ["C–Si 1.87", "C–Si 1.87"], "packings_relaxed_with_the_potential": 80, "DFT's_other_packings_above_it_eV_per_molecule": [0.0, 0.07]}], "between_the_densities": {"molecules_per_nm²_with_the_lowest_energy_per_molecule": {"rev-vdW-DF2": 3.19, "r²SCAN+rVV10": 3.19, "optB88-vdW": 3.19, "BEEF-vdW": 3.19}, "one_density_is_within_0.05_eV_of_the_lowest_in_every_method": true, "energy_of_each_added_molecule_eV": {"from 3.19 to 4.79 per nm²": {"rev-vdW-DF2": -2.8, "r²SCAN+rVV10": -2.9, "optB88-vdW": -3.3, "BEEF-vdW": -2.2}}, "note": "An added molecule's energy is a small difference between two layers, which magnifies their errors several times."}, "structure_of_one_layer": {"molecules_per_nm²": 4.79, "cell_Å": [[7.687, 0.0, 0.0], [0.0, 5.436, 0.0], [0.0, 0.0, 48.0]], "atoms_Å": ["Si 1.92 4.08 2.21 held", "H 1.92 3.20 1.00 held", "Si 0.00 0.00 2.21 held", "H 0.00 0.87 1.00 held", "Si 0.00 1.35 4.15", "Si 1.92 2.72 4.14", "Si 1.92 4.06 6.08", "Si 0.01 5.44 6.09", "Si 3.84 1.37 7.97", "Si 1.92 2.73 8.04", "Si 5.75 4.03 9.85", "H 5.66 3.13 11.06", "Si 3.89 5.45 9.88", "H 3.96 0.86 11.13", "Si 5.77 4.08 2.21 held", "H 5.77 3.20 1.00 held", "Si 3.84 0.00 2.21 held", "H 3.84 0.87 1.00 held", "Si 3.84 1.36 4.14", "Si 5.77 2.72 4.14", "Si 5.78 4.09 6.05", "Si 3.83 5.43 6.07", "Si 0.01 1.34 8.05", "Si 5.77 2.70 7.94", "Si 1.95 4.13 9.96", "Si -0.03 5.41 9.99", "C -0.31 0.89 11.61", "C -0.89 0.29 12.66", "C -1.37 0.94 13.92", "C -1.14 0.11 15.20", "C 0.22 0.31 15.88", "C 0.36 -0.57 17.12", "C 1.60 -0.29 17.97", "C 1.70 -1.20 19.20", "C 2.91 -0.92 20.09", "C 3.01 -1.86 21.29", "C 4.22 -1.57 22.18", "C 4.34 -2.51 23.38", "C 5.56 -2.20 24.25", "C 5.69 -3.12 25.47", "H -0.07 1.96 11.70", "H -1.15 -0.78 12.59", "H -2.46 1.08 13.80", "H -0.94 1.95 14.02", "H -1.26 -0.96 14.94", "H -1.93 0.33 15.93", "H 0.32 1.37 16.17", "H 1.04 0.11 15.17", "H 0.37 -1.64 16.81", "H -0.54 -0.45 17.75", "H 1.58 0.77 18.30", "H 2.52 -0.40 17.36", "H 0.77 -1.10 19.80", "H 1.72 -2.26 18.86", "H 3.83 -1.00 19.48", "H 2.87 0.13 20.44", "H 2.08 -1.78 21.89", "H 3.05 -2.91 20.94", "H 4.17 -0.53 22.54", "H 5.14 -1.64 21.57", "H 4.40 -3.56 23.03", "H 3.42 -2.45 24.00", "H 5.50 -1.15 24.59", "H 6.47 -2.27 23.63", "H 4.82 -3.03 26.13", "H 6.59 -2.87 26.06", "H 5.77 -4.18 25.16", "C 2.10 3.16 11.56", "C 2.11 3.73 12.78", "C 2.22 2.96 14.06", "C 3.45 3.34 14.90", "C 3.57 2.48 16.15", "C 4.78 2.78 17.02", "C 4.88 1.87 18.25", "C 6.12 2.13 19.10", "C 6.22 1.19 20.31", "C 7.44 1.45 21.19", "C 7.53 0.49 22.38", "C 8.72 0.77 23.30", "C 8.83 -0.21 24.47", "C 10.03 0.08 25.38", "H 2.19 2.06 11.51", "H 2.03 4.82 12.87", "H 2.25 1.88 13.83", "H 1.31 3.13 14.67", "H 3.39 4.42 15.18", "H 4.36 3.24 14.28", "H 3.60 1.41 15.84", "H 2.65 2.58 16.75", "H 4.75 3.84 17.35", "H 5.71 2.68 16.42", "H 4.88 0.81 17.92", "H 3.97 1.99 18.87", "H 7.03 2.02 18.48", "H 6.11 3.18 19.46", "H 5.30 1.28 20.92", "H 6.24 0.14 19.95", "H 8.36 1.37 20.58", "H 7.41 2.49 21.56", "H 7.60 -0.55 22.01", "H 6.59 0.55 22.96", "H 8.64 1.80 23.71", "H 9.66 0.75 22.71", "H 8.92 -1.24 24.07", "H 7.90 -0.19 25.06", "H 10.97 0.06 24.81", "H 10.11 -0.65 26.20", "H 9.94 1.08 25.83"]}, "run_times": ["rev-vdW-DF2 relaxation of a molecule in VASP, with the learned potential PET-MAD-S choosing the steps (40 atoms): 304 s on 32 vCPUs (Intel Xeon).", "single points of a molecule in VASP, in rev-vdW-DF2, optB88-vdW, BEEF-vdW (40 atoms): 408 s on 32 vCPUs (AMD EPYC).", "single points of a molecule in VASP, in r²SCAN+rVV10 (40 atoms): 608 s on 32 vCPUs (AMD EPYC).", "search over packings with the learned potential PET-MAD-S and D3, 2 runs (108 to 122 atoms): 631 to 1,235 s each on 32 vCPUs (AMD EPYC, Intel Xeon).", "rev-vdW-DF2 relaxation in VASP, with the learned potential PET-MAD-S choosing the steps, 6 runs (108 to 122 atoms): 332 to 1,176 s each on 32 vCPUs (AMD EPYC, Intel Xeon).", "rev-vdW-DF2 relaxation in VASP, with the learned potential PET-MAD-S choosing the steps, 6 runs (28 to 42 atoms): 182 to 321 s each on 16 vCPUs (AMD EPYC, Intel Xeon).", "single points in VASP, in rev-vdW-DF2, optB88-vdW, BEEF-vdW, 2 runs (108 to 122 atoms): 270 to 444 s each on 32 vCPUs (AMD EPYC, Intel Xeon).", "single points in VASP, in r²SCAN+rVV10, 4 runs (28 to 122 atoms): 168 to 926 s each on 32 vCPUs (AMD EPYC).", "single points in VASP, in rev-vdW-DF2, with spin, 2 runs (108 to 122 atoms): 356 to 794 s each on 32 vCPUs (AMD EPYC).", "single points in VASP, in rev-vdW-DF2, optB88-vdW, BEEF-vdW, 2 runs (28 to 42 atoms): 245 to 412 s each on 16 vCPUs (AMD EPYC, Intel Xeon)."]}